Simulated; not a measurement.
{"series": "Diffusion of Zn in place of Ni, with one Ni vacancy, along grain boundaries of NiSi (MnP type)", "what_changes": "the boundary", "about": "These values are gathered from the members' own records, and the series may have further members that aren't given here. A pair of members is compared in the methods that have both. The methods disagree on it if two put it in opposite orders, each by more than any stated margin, and it's otherwise too close to tell if one is within that margin. Signs are counted likewise. A percentage is null where the mean size is within the margin. Agreement between methods doesn't show that they're right.", "quantities": [{"quantity": "migration barrier in the easiest direction, in eV", "methods_and_checks": ["r²SCAN forms and saddles in the DFT code, from a learned potential's search, with the other methods as single points on those structures, scaled to their own lattices. They're at 0 K, with one defect in a small periodic cell. Each migration barrier counts from the lowest state in its own cell, so a boundary that binds the mover can have a higher one than the crystal and still carry more. A migration barrier leaves out the cost of forming the defect. Antisites weren't sought beside a guest, while one of the host's own defects stands for any small group that was found with that atom less or more. Too few measurements could be compared to pass or fail our migration barriers in conducting compounds. The mean error of r²SCAN was 1.56 eV for 3 loosely measured activation energies of guests in films of TiN (205% of their size, with all of ours too high). Such measurements disagree widely, and a film may have open gaps between its grains."], "members": [{"member": "(011) twin boundary", "note": "For Zn in place of Ni, with one Ni vacancy, at the boundary: its route along [100] passes a form with an atom on another element's site, and such routes weren't sought systematically.", "r²SCAN": 2.22, "PBEsol": 2.55, "RPBE": 2.14}, {"member": "(101) twin boundary", "note": "At the boundary a lone Ni vacancy's lowest route passes through antisites in r²SCAN. Those weren't sought systematically beside the guest, so the guest's barrier may be too high, and its values don't compare with that vacancy's.", "r²SCAN": 1.76, "PBEsol": 1.73, "RPBE": 1.53}, {"member": "(110) twin boundary", "r²SCAN": 2.28, "PBEsol": 2.24, "RPBE": 2.01}], "agreement": {"margin": 0.05, "all methods": {"on_each_member's_sign": {"agree": 3, "disagree": 0}, "on_each_pair's_order": {"agree": 2, "disagree": 1}}, "PBEsol against r²SCAN": {"on_each_member's_sign": {"agree": 3, "disagree": 0}, "on_each_pair's_order": {"agree": 2, "disagree": 1}, "mean_difference": 0.0867, "mean_absolute_difference_as_percent_of_the_mean_size": 6.4, "mean_absolute_difference_in_changes_between_members_as_percent_of_their_mean_size": 71.2}, "RPBE against r²SCAN": {"on_each_member's_sign": {"agree": 3, "disagree": 0}, "on_each_pair's_order": {"agree": 2, "disagree": 1}, "mean_difference": -0.193, "mean_absolute_difference_as_percent_of_the_mean_size": 9.3, "mean_absolute_difference_in_changes_between_members_as_percent_of_their_mean_size": 36.5}}}, {"quantity": "segregation energy of the lowest state, in eV (negative where it's bound)", "methods_and_checks": ["r²SCAN forms and saddles in the DFT code, from a learned potential's search, with the other methods as single points on those structures, scaled to their own lattices. They're at 0 K, with one defect in a small periodic cell. Each migration barrier counts from the lowest state in its own cell, so a boundary that binds the mover can have a higher one than the crystal and still carry more. A migration barrier leaves out the cost of forming the defect. Antisites weren't sought beside a guest, while one of the host's own defects stands for any small group that was found with that atom less or more. Too few measurements could be compared to pass or fail our migration barriers in conducting compounds. The mean error of r²SCAN was 1.56 eV for 3 loosely measured activation energies of guests in films of TiN (205% of their size, with all of ours too high). Such measurements disagree widely, and a film may have open gaps between its grains. "], "members": [{"member": "(011) twin boundary", "note": "For Zn in place of Ni, with one Ni vacancy, at the boundary: its route along [100] passes a form with an atom on another element's site, and such routes weren't sought systematically. For Zn in place of Ni, with one Ni vacancy, in the perfect crystal: its route in any direction passes a form with an atom on another element's site, and such routes weren't sought systematically.", "r²SCAN": -0.73, "PBEsol": -0.69, "RPBE": -0.63}, {"member": "(101) twin boundary", "note": "For Zn in place of Ni, with one Ni vacancy, in the perfect crystal: its route in any direction passes a form with an atom on another element's site, and such routes weren't sought systematically. At the boundary a lone Ni vacancy's lowest route passes through antisites in r²SCAN. Those weren't sought systematically beside the guest, so the guest's barrier may be too high, and its values don't compare with that vacancy's.", "r²SCAN": -1.88, "PBEsol": -1.59, "RPBE": -1.56}, {"member": "(110) twin boundary", "note": "For Zn in place of Ni, with one Ni vacancy, in the perfect crystal: its route in any direction passes a form with an atom on another element's site, and such routes weren't sought systematically.", "r²SCAN": -0.95, "PBEsol": -0.89, "RPBE": -0.89}], "agreement": {"margin": 0.05, "all methods": {"on_each_member's_sign": {"agree": 3, "disagree": 0}, "on_each_pair's_order": {"agree": 3, "disagree": 0}}, "PBEsol against r²SCAN": {"on_each_member's_sign": {"agree": 3, "disagree": 0}, "on_each_pair's_order": {"agree": 3, "disagree": 0}, "mean_difference": 0.13, "mean_absolute_difference_as_percent_of_the_mean_size": 11.0, "mean_absolute_difference_in_changes_between_members_as_percent_of_their_mean_size": 21.7}, "RPBE against r²SCAN": {"on_each_member's_sign": {"agree": 3, "disagree": 0}, "on_each_pair's_order": {"agree": 3, "disagree": 0}, "mean_difference": 0.16, "mean_absolute_difference_as_percent_of_the_mean_size": 13.5, "mean_absolute_difference_in_changes_between_members_as_percent_of_their_mean_size": 22.6}}}, {"quantity": "migration barrier in the easiest direction less the perfect crystal's, in eV", "methods_and_checks": ["r²SCAN forms and saddles in the DFT code, from a learned potential's search, with the other methods as single points on those structures, scaled to their own lattices. They're at 0 K, with one defect in a small periodic cell. Each migration barrier counts from the lowest state in its own cell, so a boundary that binds the mover can have a higher one than the crystal and still carry more. A migration barrier leaves out the cost of forming the defect. Antisites weren't sought beside a guest, while one of the host's own defects stands for any small group that was found with that atom less or more. Too few measurements could be compared to pass or fail our migration barriers in conducting compounds. The mean error of r²SCAN was 1.56 eV for 3 loosely measured activation energies of guests in films of TiN (205% of their size, with all of ours too high). Such measurements disagree widely, and a film may have open gaps between its grains."], "members": [{"member": "(011) twin boundary", "note": "For Zn in place of Ni, with one Ni vacancy, at the boundary: its route along [100] passes a form with an atom on another element's site, and such routes weren't sought systematically. For Zn in place of Ni, with one Ni vacancy, in the perfect crystal: its route in any direction passes a form with an atom on another element's site, and such routes weren't sought systematically.", "r²SCAN": 0.1, "PBEsol": 0.44, "RPBE": 0.3}, {"member": "(101) twin boundary", "note": "For Zn in place of Ni, with one Ni vacancy, in the perfect crystal: its route in any direction passes a form with an atom on another element's site, and such routes weren't sought systematically. At the boundary a lone Ni vacancy's lowest route passes through antisites in r²SCAN. Those weren't sought systematically beside the guest, so the guest's barrier may be too high, and its values don't compare with that vacancy's.", "r²SCAN": -0.36, "PBEsol": -0.38, "RPBE": -0.31}, {"member": "(110) twin boundary", "note": "For Zn in place of Ni, with one Ni vacancy, in the perfect crystal: its route in any direction passes a form with an atom on another element's site, and such routes weren't sought systematically.", "r²SCAN": 0.16, "PBEsol": 0.12, "RPBE": 0.16}], "agreement": {"margin": 0.05, "all methods": {"on_each_member's_sign": {"agree": 3, "disagree": 0}, "on_each_pair's_order": {"agree": 2, "disagree": 1}}, "PBEsol against r²SCAN": {"on_each_member's_sign": {"agree": 3, "disagree": 0}, "on_each_pair's_order": {"agree": 2, "disagree": 1}, "mean_difference": 0.0933, "mean_absolute_difference_as_percent_of_the_mean_size": 64.5, "mean_absolute_difference_in_changes_between_members_as_percent_of_their_mean_size": 73.1}, "RPBE against r²SCAN": {"on_each_member's_sign": {"agree": 3, "disagree": 0}, "on_each_pair's_order": {"agree": 2, "disagree": 1}, "mean_difference": 0.0833, "mean_absolute_difference_as_percent_of_the_mean_size": 40.3, "mean_absolute_difference_in_changes_between_members_as_percent_of_their_mean_size": 38.5}}}, {"quantity": "activation energy of that mover's dilute flux in the easiest direction less the perfect crystal's, in eV (with the segregation energy counted)", "methods_and_checks": ["r²SCAN forms and saddles in the DFT code, from a learned potential's search, with the other methods as single points on those structures, scaled to their own lattices. They're at 0 K, with one defect in a small periodic cell. Each migration barrier counts from the lowest state in its own cell, so a boundary that binds the mover can have a higher one than the crystal and still carry more. A migration barrier leaves out the cost of forming the defect. Antisites weren't sought beside a guest, while one of the host's own defects stands for any small group that was found with that atom less or more. Too few measurements could be compared to pass or fail our migration barriers in conducting compounds. The mean error of r²SCAN was 1.56 eV for 3 loosely measured activation energies of guests in films of TiN (205% of their size, with all of ours too high). Such measurements disagree widely, and a film may have open gaps between its grains. "], "members": [{"member": "(011) twin boundary", "note": "For Zn in place of Ni, with one Ni vacancy, at the boundary: its route along [100] passes a form with an atom on another element's site, and such routes weren't sought systematically. For Zn in place of Ni, with one Ni vacancy, in the perfect crystal: its route in any direction passes a form with an atom on another element's site, and such routes weren't sought systematically.", "r²SCAN": -0.63, "PBEsol": -0.26, "RPBE": -0.33}, {"member": "(101) twin boundary", "note": "For Zn in place of Ni, with one Ni vacancy, in the perfect crystal: its route in any direction passes a form with an atom on another element's site, and such routes weren't sought systematically. At the boundary a lone Ni vacancy's lowest route passes through antisites in r²SCAN. Those weren't sought systematically beside the guest, so the guest's barrier may be too high, and its values don't compare with that vacancy's.", "r²SCAN": -2.24, "PBEsol": -1.97, "RPBE": -1.87}, {"member": "(110) twin boundary", "note": "For Zn in place of Ni, with one Ni vacancy, in the perfect crystal: its route in any direction passes a form with an atom on another element's site, and such routes weren't sought systematically.", "r²SCAN": -0.79, "PBEsol": -0.76, "RPBE": -0.72}], "agreement": {"margin": 0.05, "all methods": {"on_each_member's_sign": {"agree": 3, "disagree": 0}, "on_each_pair's_order": {"agree": 3, "disagree": 0}}, "PBEsol against r²SCAN": {"on_each_member's_sign": {"agree": 3, "disagree": 0}, "on_each_pair's_order": {"agree": 3, "disagree": 0}, "mean_difference": 0.223, "mean_absolute_difference_as_percent_of_the_mean_size": 18.3, "mean_absolute_difference_in_changes_between_members_as_percent_of_their_mean_size": 21.1}, "RPBE against r²SCAN": {"on_each_member's_sign": {"agree": 3, "disagree": 0}, "on_each_pair's_order": {"agree": 3, "disagree": 0}, "mean_difference": 0.247, "mean_absolute_difference_as_percent_of_the_mean_size": 20.2, "mean_absolute_difference_in_changes_between_members_as_percent_of_their_mean_size": 18.6}}}]}